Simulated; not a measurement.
{"series": "Adsorption of Si(nPr)Cl3 on TiN(111)", "what_changes": "how the surface is ended", "about": "These values are gathered from the members' own records, and the series may have further members that aren't given here. A pair of members is compared in the methods that have both. The methods disagree on it if two put it in opposite orders, each by more than any stated margin, and it's otherwise too close to tell if one is within that margin. Signs are counted likewise. A percentage is null where the mean size is within the margin. Agreement between methods doesn't show that they're right.", "quantities": [{"quantity": "adsorption energy, in eV", "methods_and_checks": ["Plane-wave PAW DFT, with one adsorbate in a periodic slab's cell. A learned potential proposed the poses, r²SCAN+rVV10 relaxed the best, and the other functionals took its lowest structure, which they relaxed again on metals and left as it was elsewhere, so another form may be lower in them. Each value is for the lowest structure found in which the adsorbate stays whole, counted from the clean slab and the free adsorbate, and is negative for binding. A member that reacted in every start, or in effect in its lowest structure, is missing. Reactions weren't searched for and no barrier was calculated, so a member with no remark on a lower product may be only metastable too. Members can also differ in their cell, as each one's coverage shows, and unlike surfaces in their slab's thickness and in how fully they're ended."], "members": [{"member": "TiN(111), with a full layer of NH in the places of the next N", "note": "1.1 per nm²; no bond to the surface; its class is unchecked against measurements", "r²SCAN+rVV10": -0.64, "rev-vdW-DF2": -0.56, "vdW-DF2": -0.59}, {"member": "TiN(111), with a full layer of O in the places of the next N", "note": "1.1 per nm²; no bond to the surface; its class is unchecked against measurements", "r²SCAN+rVV10": -0.59, "rev-vdW-DF2": -0.51, "vdW-DF2": -0.56}, {"member": "TiN(111), with a full layer of O in the places of the next N, and H on one O in three", "note": "1.1 per nm²; hydrogen-bonded; its class is unchecked against measurements", "r²SCAN+rVV10": -0.76, "rev-vdW-DF2": -0.68, "vdW-DF2": -0.7}], "agreement": {"margin": 0.05, "all methods": {"on_each_member's_sign": {"agree": 3, "disagree": 0}, "on_each_pair's_order": {"agree": 2, "disagree": 0, "too_close_to_tell": 1}}, "rev-vdW-DF2 against r²SCAN+rVV10": {"on_each_member's_sign": {"agree": 3, "disagree": 0}, "on_each_pair's_order": {"agree": 2, "disagree": 0, "too_close_to_tell": 1}, "mean_difference": 0.08, "mean_absolute_difference_as_percent_of_the_mean_size": 12.1, "mean_absolute_difference_in_changes_between_members_as_percent_of_their_mean_size": 0.0}, "vdW-DF2 against r²SCAN+rVV10": {"on_each_member's_sign": {"agree": 3, "disagree": 0}, "on_each_pair's_order": {"agree": 2, "disagree": 0, "too_close_to_tell": 1}, "mean_difference": 0.0467, "mean_absolute_difference_as_percent_of_the_mean_size": 7.0, "mean_absolute_difference_in_changes_between_members_as_percent_of_their_mean_size": 17.6}}}]}